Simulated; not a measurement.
{"material": "R-3m Ba₃V₂O₈(0001) on P6₃/mmc BaNiO₃(10-10)", "family": "junctions of semiconductors and insulators", "design": {"substrate": "BaNiO3", "film": "Ba3V2O8", "fit": 1}, "method": "One abrupt interface between two stoichiometric slabs in vacuum, at 0 K, with the film strained to the substrate. Indices are on the axes of each space group's standard setting. Each crystal was relaxed beforehand in r²SCAN+rVV10 in VASP. The learned potential PET-MAD ranked its faces and endings, and with D3 chose the arrangement, and but for magnetic metals and some other magnets set the film's thinning and inner displacements and each slab's far face, which DFT holds as they are. r²SCAN+rVV10 in our DFT code (PAW, 480 eV, dipole correction) relaxed up to 6 Å on each side of the interface, and the same atoms of each slab alone, for up to three pairs of endings. The values are those of the pair with the highest work of separation less the cost of its two cuts, which is the potential's less what the bare slabs gain in DFT. Band edges are those of the unstrained bulk crystals in HSE06, plus any spin–orbit shift from r²SCAN in VASP, lined up by the atoms' potentials in each slab's middle, and followed to the interface along any field there.", "check_against_measurements": {"summary": "The valence offsets were compared with published measurements on 103 pairs, whatever face was measured, and the conduction offsets on 40, many of them derived from measured gaps. They were 0.91 and 0.93 eV off (root mean square). Half of the valence offsets were within 0.38 eV, but 19 missed by over 1 eV, and the worst by 3.9 eV. Sorted afterwards, those with a face that is said to be made neutral by a partly filled plane, or with a warning of a field, did no better than predicting no change, and those with a gap of over 6 eV were about 1.2 eV off. The work and the dipole are unchecked. About a fifth of the library was added after this comparison: most of its magnets, ordered alloys and semimetals, every crystal of over 24 atoms, and those with Pr, Nd or a noble gas.", "properties": {"valence offset": {"bar": "missed, with a mean error in a change of 0.92 eV, against a bar of 0.35 and 1.76 for predicting no change", "least_change_taken_as_resolved": "0.95 eV"}, "conduction offset": {"bar": "missed, with a mean error in a change of 0.70 eV, against a bar of 0.35 and 1.42 for predicting no change", "least_change_taken_as_resolved": "0.95 eV"}}}, "known_limit": "Our DFT code often warns that a k-mesh, which is shifted off Γ, lacks the crystal's symmetry. For 107 bulk crystals with that warning, the HSE06 gaps were within 0.1 eV of VASP's. Its effect on the slabs is untested.", "warnings": ["Nothing tests how far the two crystals would react in time, or whether this interface could be grown. Other faces, endings or oxygen contents can give very different values."], "substrate": {"formula": "BaNiO3", "space_group": "P6_3/mmc", "lattice_lengths_A": [5.616, 5.616, 4.764], "face": "(10-10)", "cells_in_the_ending": 1, "outer_planes_before_relaxing": "BaO, O₂ at 0.9 Å, Ni₂ at 1.6 Å, O₂ at 2.3 Å", "on_the_relaxed_bare_face": "each element's outermost atom lies at a depth of 0.0 Å for O, 0.0 Å for Ba and 1.4 Å for Ni", "hse06_gap_eV": 3.2, "r2scan_rvv10_gap_without_spin_orbit_coupling_eV": 1.62, "spin_orbit_coupling_included": true, "bare_ionisation_energy_eV": 5.3, "bare_electron_affinity_eV": 2.1}, "film": {"formula": "Ba3V2O8", "space_group": "R-3m", "lattice_lengths_A": [5.751, 5.751, 21.286], "face": "(0001)", "cells_in_the_ending": 1, "outer_planes_before_relaxing": "Ba, O₃ at 0.6 Å, V at 1.2 Å, BaO₂ at 2.7 Å", "on_the_relaxed_bare_face": "each element's outermost atom lies at a depth of 0.0 Å for Ba, 0.4 Å for O and 1.1 Å for V", "note": "The lattice lengths are the unstrained crystal's, and the bare levels the strained film's.", "hse06_gap_eV": 5.34, "r2scan_rvv10_gap_without_spin_orbit_coupling_eV": 4.16, "spin_orbit_coupling_included": true, "bare_ionisation_energy_eV": 5.24, "bare_electron_affinity_eV": -0.11}, "fit": "2 cells of Ba₃V₂O₈(0001) on 2 of BaNiO₃(10-10), with [1-210] along [1-210], in 53.5 Å² and 178 atoms; the film is strained by −2.4% and −4.3% in the plane and +2.8% along its normal", "values": {"valence_offset_eV": -0.2, "conduction_offset_eV": 1.95, "work_of_separation_J_per_m2": 0.86, "shortest_distance_across_A": 2.82, "interface_dipole_eV": -0.26, "alignment": "straddling (type I), with the lower conduction edge in BaNiO₃ and the higher valence edge in BaNiO₃"}, "standard_errors": {}, "definitions": {"valence_offset_eV": "The film's valence edge less the substrate's.", "conduction_offset_eV": "The film's conduction edge less the substrate's.", "work_of_separation_J_per_m2": "The energy to part the interface into two relaxed slabs, with the film still strained.", "shortest_distance_across_A": "The shortest distance between an atom of the substrate and one of the film.", "interface_dipole_eV": "How far joining raises the film's levels against the substrate's, from where a common vacuum level puts them."}, "search": ["the learned potential PET-MAD, with D3's dispersion, relaxed 32 placings, and has a work of separation of 0.90 J/m² for this one", "BaNiO₃ ends, before relaxing and in one cell of its face, in BaO, O₂ at 0.9 Å, Ni₂ at 1.6 Å, O₂ at 2.3 Å", "Ba₃V₂O₈ ends, before relaxing and in one cell of its face, in Ba, O₃ at 0.6 Å, V at 1.2 Å, BaO₂ at 2.7 Å"], "other_endings": [], "bonding": "shortest distance across 2.82 Å (O–Ba, the film's atom first); contacts within 1.17 times their covalent radii and 0.7 Å of both atoms' shortest: O–Ba 11.2 per nm² at 2.82–3.22 Å, Ba–O 11.2 per nm² at 2.91–3.24 Å, V–Ba 1.9 per nm² at 3.36 Å, Ba–Ba 3.7 per nm² at 3.39–3.43 Å, Ba–Ni 3.7 per nm² at 3.55–3.57 Å", "structure": {"cell_A": [[0.0, 5.616, 0.0], [-9.527, 0.0, 0.0], [0.0, 0.0, 57.6]], "symbols": "Ba O O O Ni Ni O O O Ba Ba O O O Ni Ni O O O Ba Ba O O O Ni Ni O O O Ba Ba O O O Ni Ni O O O Ba Ba O O O Ni Ni O O O Ba Ba O O O Ni Ni O O O Ba Ba O O O Ni Ni O O O Ba Ba O O O Ni Ni O O O Ba Ba O O O Ni Ni O O O Ba Ba O O O Ni Ni O O O Ba Ba O O O V O Ba O V O O O Ba Ba O O O V O Ba O V O O O Ba Ba O O O V O Ba O V O O O Ba Ba O O O V O Ba O V O O O Ba Ba O O O V O Ba O V O O O Ba Ba O O O V O Ba O V O O O Ba", "substrate_atoms": 100, "positions_from_the_learned_potential_A": [[-1.19, 2.81, 6.59], [-1.19, 0.0, 6.59], [-3.57, 4.34, 7.32], [-3.57, 1.27, 7.32], [-2.39, 0.0, 8.0], [-4.75, 0.0, 8.0], [-1.19, 1.26, 8.73], [-1.19, 4.36, 8.73], [-3.57, 0.0, 9.47], [-3.58, 2.81, 9.71], [-1.19, 5.62, 11.3], [-1.19, 2.81, 11.48], [-3.57, 1.56, 12.2], [-3.57, 4.06, 12.2], [-2.38, 2.81, 12.92], [-4.76, 2.81, 12.92], [-1.19, 4.06, 13.64], [-1.19, 1.56, 13.64], [-3.57, 2.81, 14.36], [-3.57, 0.0, 14.54], [-1.19, 2.81, 16.16], [-1.19, 5.62, 16.34], [-3.57, 4.37, 17.07], [-3.57, 1.25, 17.07], [-2.38, 5.62, 17.79], [-4.76, 5.62, 17.79], [-1.19, 1.25, 18.51], [-1.19, 4.37, 18.51], [-3.57, 5.62, 19.23], [-3.57, 2.81, 19.41], [-1.19, 5.62, 21.03], [-1.19, 2.81, 21.21], [-3.57, 1.56, 21.93], [-3.57, 4.06, 21.93], [-2.38, 2.81, 22.65], [-4.76, 2.81, 22.65], [-1.19, 4.06, 23.37], [-1.19, 1.56, 23.37], [-3.57, 2.81, 24.09], [-3.6, 5.62, 24.29], [-1.15, 2.81, 25.81], [-1.17, 5.61, 26.05], [-3.58, 4.37, 26.81], [-3.58, 1.24, 26.81], [-2.38, 5.61, 27.5], [-4.77, 5.62, 27.62], [-1.2, 1.26, 28.24], [-1.2, 4.35, 28.24], [-3.49, 5.61, 28.96], [-3.34, 2.81, 28.93], [-5.96, 2.81, 6.59], [-5.95, 0.0, 6.59], [-8.33, 4.34, 7.32], [-8.33, 1.27, 7.32], [-7.15, 0.0, 8.0], [-9.52, 0.0, 8.0], [-5.95, 1.26, 8.73], [-5.95, 4.36, 8.73], [-8.33, 0.0, 9.47], [-8.34, 2.81, 9.71], [-5.95, 5.62, 11.3], [-5.95, 2.81, 11.48], [-8.34, 1.56, 12.2], [-8.34, 4.06, 12.2], [-7.15, 2.81, 12.92], [0.0, 2.81, 12.92], [-5.95, 4.06, 13.64], [-5.95, 1.56, 13.64], [-8.34, 2.81, 14.36], [-8.34, 0.0, 14.54], [-5.95, 2.81, 16.16], [-5.95, 5.62, 16.34], [-8.34, 4.37, 17.07], [-8.34, 1.25, 17.07], [-7.15, 5.62, 17.79], [0.0, 5.62, 17.79], [-5.95, 1.25, 18.51], [-5.95, 4.37, 18.51], [-8.34, 5.62, 19.23], [-8.34, 2.81, 19.41], [-5.95, 5.62, 21.03], [-5.95, 2.81, 21.21], [-8.34, 1.56, 21.93], [-8.34, 4.06, 21.93], [-7.15, 2.81, 22.65], [0.0, 2.81, 22.65], [-5.95, 4.06, 23.37], [-5.95, 1.56, 23.37], [-8.34, 2.81, 24.09], [-8.31, 5.62, 24.29], [-6.0, 2.81, 25.96], [-5.97, 0.0, 26.19], [-8.33, 4.37, 26.86], [-8.33, 1.25, 26.87], [-7.14, 5.62, 27.64], [-9.53, 5.61, 27.53], [-5.94, 1.27, 28.34], [-5.94, 4.35, 28.34], [-8.42, 0.0, 28.99], [-8.67, 2.81, 29.15], [-9.02, 2.81, 51.01], [-1.9, 4.18, 50.51], [-1.88, 1.44, 50.51], [-4.25, 2.79, 50.54], [-2.68, 2.8, 49.89], [-4.26, 5.61, 48.48], [-1.1, 5.61, 48.37], [-2.72, 2.81, 48.17], [-4.28, 5.61, 46.77], [-0.32, 1.42, 46.16], [-0.29, 4.18, 46.15], [-2.71, 0.02, 46.14], [-2.7, 2.8, 45.56], [-1.1, 0.0, 43.86], [-3.48, 1.38, 43.27], [-3.51, 4.24, 43.27], [-1.1, 2.78, 43.29], [-4.29, 0.0, 42.65], [-1.09, 5.61, 41.2], [-2.7, 2.81, 41.07], [-9.07, 2.81, 40.93], [-1.11, 5.61, 39.49], [-1.91, 4.23, 38.87], [-1.88, 1.37, 38.86], [-9.06, 0.02, 38.85], [-4.29, 5.61, 38.27], [-2.69, 2.81, 36.57], [-0.31, 1.38, 35.98], [-0.33, 4.24, 35.98], [-2.68, 5.58, 36.0], [-1.11, 0.0, 35.35], [-2.48, 2.78, 33.93], [-4.26, 0.0, 33.78], [-1.18, 5.6, 33.64], [-2.65, 2.8, 32.23], [-3.53, 1.48, 31.64], [-3.53, 4.14, 31.66], [-1.2, 2.81, 31.32], [-1.22, 5.61, 30.85], [-4.25, 0.0, 51.01], [-6.67, 1.37, 50.51], [-6.64, 4.25, 50.51], [-9.01, 5.59, 50.54], [-7.45, 5.61, 49.89], [-9.02, 2.8, 48.48], [-5.86, 2.81, 48.37], [-7.49, 5.62, 48.17], [-9.05, 2.8, 46.77], [-5.09, 4.23, 46.16], [-5.06, 1.37, 46.15], [-7.47, 2.83, 46.14], [-7.47, 5.61, 45.56], [-5.87, 2.81, 43.86], [-8.25, 4.19, 43.27], [-8.27, 1.44, 43.27], [-5.86, 5.58, 43.29], [-9.05, 2.81, 42.65], [-5.85, 2.8, 41.2], [-7.46, 5.61, 41.07], [-4.31, 0.01, 40.93], [-5.87, 2.8, 39.49], [-6.68, 1.42, 38.87], [-6.65, 4.18, 38.86], [-4.3, 2.83, 38.85], [-9.05, 2.8, 38.27], [-7.46, 0.0, 36.57], [-5.07, 4.19, 35.98], [-5.1, 1.44, 35.98], [-7.45, 2.78, 36.0], [-5.88, 2.81, 35.38], [-7.63, 5.58, 33.96], [-9.1, 2.82, 33.77], [-5.87, 2.8, 33.67], [-7.55, 5.61, 32.25], [-8.27, 4.2, 31.6], [-8.28, 1.4, 31.62], [-5.94, 0.0, 31.76], [-5.9, 2.8, 31.17]], "relaxed_positions_A": [[-1.19, 2.81, 6.59], [-1.19, 0.0, 6.59], [-3.57, 4.34, 7.32], [-3.57, 1.27, 7.32], [-2.39, 0.0, 8.0], [-4.75, 0.0, 8.0], [-1.19, 1.26, 8.73], [-1.19, 4.36, 8.73], [-3.57, 0.0, 9.47], [-3.58, 2.81, 9.71], [-1.19, 5.62, 11.3], [-1.19, 2.81, 11.48], [-3.57, 1.56, 12.2], [-3.57, 4.06, 12.2], [-2.38, 2.81, 12.92], [-4.76, 2.81, 12.92], [-1.19, 4.06, 13.64], [-1.19, 1.56, 13.64], [-3.57, 2.81, 14.36], [-3.57, 0.0, 14.54], [-1.19, 2.81, 16.16], [-1.19, 5.62, 16.34], [-3.57, 4.37, 17.07], [-3.57, 1.25, 17.07], [-2.38, 5.62, 17.79], [-4.76, 5.62, 17.79], [-1.19, 1.25, 18.51], [-1.19, 4.37, 18.51], [-3.57, 5.62, 19.23], [-3.57, 2.81, 19.41], [-1.19, 5.62, 21.03], [-1.19, 2.81, 21.21], [-3.57, 1.56, 21.93], [-3.57, 4.06, 21.93], [-2.38, 2.81, 22.65], [-4.76, 2.81, 22.65], [-1.19, 4.06, 23.37], [-1.19, 1.56, 23.37], [-3.57, 2.81, 24.09], [-3.6, 5.62, 24.28], [-1.15, 2.81, 25.81], [-1.18, 5.62, 26.03], [-3.59, 4.38, 26.78], [-3.59, 1.24, 26.78], [-2.39, 5.62, 27.48], [-4.78, 5.62, 27.58], [-1.21, 1.26, 28.22], [-1.21, 4.36, 28.22], [-3.51, 5.61, 28.92], [-3.35, 2.81, 28.91], [-5.96, 2.81, 6.59], [-5.95, 0.0, 6.59], [-8.33, 4.34, 7.32], [-8.33, 1.27, 7.32], [-7.15, 0.0, 8.0], [-9.52, 0.0, 8.0], [-5.95, 1.26, 8.73], [-5.95, 4.36, 8.73], [-8.33, 0.0, 9.47], [-8.34, 2.81, 9.71], [-5.95, 5.62, 11.3], [-5.95, 2.81, 11.48], [-8.34, 1.56, 12.2], [-8.34, 4.06, 12.2], [-7.15, 2.81, 12.92], [0.0, 2.81, 12.92], [-5.95, 4.06, 13.64], [-5.95, 1.56, 13.64], [-8.34, 2.81, 14.36], [-8.34, 0.0, 14.54], [-5.95, 2.81, 16.16], [-5.95, 5.62, 16.34], [-8.34, 4.37, 17.07], [-8.34, 1.25, 17.07], [-7.15, 5.62, 17.79], [0.0, 5.62, 17.79], [-5.95, 1.25, 18.51], [-5.95, 4.37, 18.51], [-8.34, 5.62, 19.23], [-8.34, 2.81, 19.41], [-5.95, 5.62, 21.03], [-5.95, 2.81, 21.21], [-8.34, 1.56, 21.93], [-8.34, 4.06, 21.93], [-7.15, 2.81, 22.65], [0.0, 2.81, 22.65], [-5.95, 4.06, 23.37], [-5.95, 1.56, 23.37], [-8.34, 2.81, 24.09], [-8.31, 5.62, 24.29], [-6.01, 2.81, 25.96], [-5.98, -0.0, 26.16], [-8.34, 4.37, 26.85], [-8.34, 1.25, 26.85], [-7.15, 5.62, 27.62], [-9.54, 5.62, 27.51], [-5.95, 1.26, 28.31], [-5.95, 4.35, 28.31], [-8.42, -0.0, 28.97], [-8.69, 2.81, 29.15], [-9.01, 2.81, 51.0], [-1.9, 4.18, 50.5], [-1.88, 1.44, 50.49], [-4.24, 2.78, 50.52], [-2.68, 2.8, 49.88], [-4.25, 5.61, 48.47], [-1.09, 5.61, 48.36], [-2.72, 2.81, 48.16], [-4.28, 5.6, 46.75], [-0.32, 1.42, 46.14], [-0.29, 4.17, 46.14], [-2.7, 0.02, 46.12], [-2.7, 2.8, 45.55], [-1.1, -0.0, 43.85], [-3.48, 1.38, 43.26], [-3.5, 4.24, 43.26], [-1.09, 2.78, 43.27], [-4.28, 0.0, 42.63], [-1.08, 5.6, 41.19], [-2.69, 2.8, 41.05], [-9.06, 2.81, 40.92], [-1.1, 5.6, 39.47], [-1.91, 4.23, 38.85], [-1.88, 1.37, 38.85], [-9.06, 0.02, 38.83], [-4.28, 5.61, 38.26], [-2.69, 2.81, 36.56], [-0.3, 1.38, 35.97], [-0.33, 4.24, 35.97], [-2.68, 5.58, 35.98], [-1.1, 0.0, 35.34], [-2.49, 2.79, 33.9], [-4.26, 0.0, 33.77], [-1.17, 5.61, 33.63], [-2.65, 2.8, 32.2], [-3.52, 1.47, 31.61], [-3.52, 4.14, 31.62], [-1.19, 2.81, 31.3], [-1.21, 5.61, 30.84], [-4.25, 0.0, 51.0], [-6.66, 1.37, 50.5], [-6.64, 4.25, 50.49], [-9.0, 5.59, 50.52], [-7.44, 5.61, 49.88], [-9.02, 2.8, 48.47], [-5.85, 2.8, 48.36], [-7.48, 5.61, 48.16], [-9.04, 2.8, 46.75], [-5.08, 4.23, 46.14], [-5.05, 1.37, 46.14], [-7.47, 2.82, 46.12], [-7.46, 5.61, 45.55], [-5.86, 2.81, 43.85], [-8.24, 4.18, 43.26], [-8.27, 1.43, 43.26], [-5.85, 5.58, 43.27], [-9.04, 2.81, 42.63], [-5.85, 2.8, 41.19], [-7.46, 5.61, 41.05], [-4.3, 0.0, 40.92], [-5.86, 2.8, 39.47], [-6.67, 1.42, 38.85], [-6.64, 4.17, 38.85], [-4.29, 2.82, 38.83], [-9.05, 2.8, 38.26], [-7.45, -0.0, 36.56], [-5.07, 4.18, 35.97], [-5.09, 1.43, 35.97], [-7.44, 2.78, 35.98], [-5.87, 2.81, 35.37], [-7.59, 5.59, 33.93], [-9.08, 2.81, 33.76], [-5.86, 2.8, 33.66], [-7.53, 5.61, 32.22], [-8.26, 4.2, 31.57], [-8.26, 1.4, 31.58], [-5.93, -0.0, 31.72], [-5.9, 2.8, 31.15]], "largest_force_eV_per_A": 0.019}, "notes_on_the_results": {"warnings": ["In the slab of Ba₃V₂O₈, the elements' potentials have shifted from the bulk's by amounts that differ by 0.26 eV, and their mean places its edges."]}, "run_times": ["structure search with the learned potential PET-MAD and D3 (178 atoms): 388 s on 16 vCPUs (Intel Xeon).", "r²SCAN+rVV10 potentials and edges of a bulk crystal in our DFT code, 2 runs (10 to 13 atoms): 5 to 6 s each on 16 vCPUs (AMD EPYC).", "HSE06 band edges of a bulk crystal in our DFT code, 2 runs (10 to 13 atoms): 9 to 21 s each on 16 vCPUs (AMD EPYC).", "r²SCAN+rVV10 relaxation of a slab in our DFT code, 3 runs (78 to 178 atoms): 92 to 683 s each on 16 vCPUs (AMD EPYC, Intel Xeon).", "r²SCAN+rVV10 single point of a slab in our DFT code, 3 runs (78 to 178 atoms): 41 to 150 s each on 16 vCPUs (AMD EPYC, Intel Xeon)."]}